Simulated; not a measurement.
{"property": "cleavage with guests", "host": "Ir", "host_structure": "fcc", "plane": "(1 1 1)", "guest": "W on Ir sites", "coverage": "3.91 per nm², which is 1 in 4 of the plane's own cells", "series": ["The cleavage of fcc Ir on (1 1 1), with guests on Ir sites, 1 in 4 cells", "The cleavage of fcc Ir on (1 1 1), with W on Ir sites"], "definition": "The guests lie in an ordered sheet at the cut. The work of separation is the energy to part the crystal at a cut, per unit area, and so is the sum of the two new faces' energies. The rigid one moves the two sides apart with no atom relaxed, and the traction is its slope with the opening. The relaxed work's change for each guest is the guest's energy on the new face less that in the crystal, which is the segregation energy in Rice and Wang's theory of embrittlement. A negative one weakens the crystal. The number of guests is fixed, as in a fast fracture, and every cell is neutral. The relaxed work takes them from their lowest form in the crystal to their lowest on a face, and the rigid one parts the crystal as it has relaxed around them. The rigid values are those of one cut. The cut one layer further along, or one that leaves the guests on the other half, can be weaker. Other defects of the same atoms in the crystal, such as an interstitial guest beside a vacancy, weren't searched, and may be lower. The z axis is the plane's normal, so a slab's upper face is (1 1 1).", "method": "r²SCAN in VASP 6.6.1 (a patched build), on 28 sites that are 15.5 Å thick, in a cell of 5.44 × 5.44 Å at 60°, with about 12.5 Å of vacuum once they're apart. The learned potential PET-MAD ranked the plane's cuts, of which r²SCAN's lowest was taken, and searched the clean faces for a reconstruction in this cell. It then relaxed the guest from the faces' outermost Ir sites, and from each sort of Ir site in the crystal, in 22 relaxations. r²SCAN relaxed the lowest forms, and every value and structure here is DFT's. In the crystal the plane's lattice and the cell's lean were held, and its height relaxed on the coarser mesh, so the traction at no opening isn't quite zero. Moments were tried with the guest in the crystal and on a face. In the guest's relaxations, the host's own atoms were given moments only on a face whose clean form has some. Proposed forms in which a layer peels off, or a whole dense plane of a clean face slides onto other sites, were left out, since in a metastable crystal they begin another phase. The slab's middle, with 4 of its atoms, was held as in the crystal. The rest was relaxed on 25 k-points, and the energy is on 75 k-points, with Methfessel–Paxton smearing of 0.16 eV and, where its faces differ, a dipole correction. A relaxation had that only if the slab has a gap and its two vacuum levels differ by over 1 eV. The closed cell has the same points in the plane, and its cut was opened by lengthening its third vector, with fewer points along that as it opens, which can move the curve's tail by up to 3% of the work. All values are from plane waves to 600 eV and the PAW datasets Ir_sv_GW and W_sv_GW. Stresses were corrected for the basis's Pulay stress. Moments, parallel on each face, were tried on any d elements among the atoms that lose bonds. A magnetic state is given if it's over 4 meV lower, so where moments are just setting in, a traction can be too high by a few per cent of the peak. PBEsol, RPBE and r²SCAN+rVV10 repeated the key energies, and the traction at r²SCAN's peak, as single points on its structures, strained to their own lattices, but for r²SCAN+rVV10, which is on r²SCAN's. The other functionals had the starting moments of r²SCAN's magnetic states, and tried no others. Bader's charges are from critic2. Neighbours are listed out to 3.32 Å, or to 1.22 times the nearest one's distance if that is more, and gaps are those on the k-mesh. There is no spin–orbit coupling, zero-point motion or temperature.", "known_errors": "On the cases calculated so far, the main method missed its check against published measurements, most of them taken from abstracts or at second hand: against solutes' measured enthalpies of segregation to elements' surfaces, the sign was right in 63 of 69. The size was off by 85% (0.33 eV) at the median of 30, and typically 1.7 times the measured one, and the order was right in 87% of the pairs whose measurements differ by over 30%. In a few tests, a finer k-mesh, a thicker slab or single points in a second code, our DFT code, moved a guest's change in the relaxed work by about 0.01 eV, or under 1% of its cell's work. A harder search of 9 random cases moved none by over 0.01 eV. Those forms are included, but a face, or a guest on a site, may have a lower one too. The changes in the rigid work and the traction depend far more on the guest's form, and on how it lies to the cut: with N in AlN, two equally low forms give the first as 0.0 and −1.0 eV. ", "change_in_the_relaxed_work_eV_per_guest": {"r2SCAN": 0.45, "PBEsol": 0.44, "RPBE": 0.49, "r2SCAN+rVV10": 0.43}, "agreement_on_that_change": "The methods agree on the sign. They span 0.06 eV, or 13% of their mean size.", "change_in_the_relaxed_work_percent": {"r2SCAN": 5.6, "PBEsol": 5.2, "RPBE": 7.2, "r2SCAN+rVV10": 4.5}, "change_in_the_rigid_work_eV_per_guest": {"r2SCAN": 0.6, "PBEsol": 0.58, "RPBE": 0.63, "r2SCAN+rVV10": 0.59}, "change_in_the_peak_traction_percent": {"r2SCAN": 5.0, "PBEsol": 3.8, "RPBE": 5.3, "r2SCAN+rVV10": 4.6}, "agreement_on_the_traction's_change": "The methods agree on the sign. They span 1.5 percentage points, or 32% of their mean size.", "relaxed_work_of_separation_J_per_m2": {"with_guests": {"r2SCAN": 5.32, "PBEsol": 5.61, "RPBE": 4.45, "r2SCAN+rVV10": 6.16}, "clean": {"r2SCAN": 5.04, "PBEsol": 5.33, "RPBE": 4.15, "r2SCAN+rVV10": 5.9}}, "peak_traction_GPa": {"with_guests": {"r2SCAN": 44.6, "PBEsol": 46.4, "RPBE": 39.3, "r2SCAN+rVV10": 47.1}, "clean": {"r2SCAN": 42.5, "PBEsol": 44.7, "RPBE": 37.3, "r2SCAN+rVV10": 45.1}}, "cut": {"bonds_broken_in_the_cell": "12 Ir–Ir of 2.72 Å", "outermost_atoms": "4 Ir on both faces", "gap_between_its_atomic_planes_ang": 2.22}, "perfect_crystal_r2SCAN": {"space_group": "Fm-3m (225)", "conventional_cell_to_which_the_indices_refer": {"a_ang": 3.843}, "atoms": [{"element": "Ir", "neighbours_ang": "12 Ir at 2.718", "bader_charge_e": 0.0}]}, "guest_in_the_crystal_r2SCAN": {"distance_from_the_cut's_middle_ang": 1.1, "neighbours_ang": "6 Ir at 2.707, 6 Ir at 2.718", "bader_charge_e": 1.33, "expansion_along_the_normal_on_the_coarser_mesh_ang": 0.05, "that_on_the_finer_mesh_estimated_from_its_remaining_stress_ang": 0.02, "starts_on_the_coarser_mesh": [{"start": "one of the search's", "ended": "as the one given"}], "structure": {"cell_ang": [[5.435, 0.0, 0.0], [2.718, 4.707, 0.0], [-2.718, -1.569, 15.584]], "atoms_ang": ["Ir 1.359 0.785 1.120", "Ir 2.717 1.569 3.334", "Ir 4.077 2.354 5.568", "Ir 5.435 3.138 7.791", "Ir 6.794 3.923 9.966", "Ir 8.156 4.709 12.263", "Ir 2.721 3.136 1.095", "Ir 4.077 3.923 3.334", "Ir 5.435 4.708 5.567", "Ir 6.794 5.493 7.791", "Ir 8.153 6.277 10.024", "Ir 9.512 7.057 12.263", "Ir 10.871 7.845 14.471", "Ir 4.077 0.788 1.095", "Ir 5.436 1.569 3.334", "Ir 6.794 2.353 5.567", "Ir 8.154 3.138 7.791", "Ir 9.512 3.922 10.024", "Ir 10.868 4.709 12.263", "Ir 12.230 5.492 14.471", "Ir 5.432 3.136 1.095", "Ir 6.794 3.923 3.392", "Ir 8.154 4.708 5.567", "Ir 9.512 5.492 7.790", "Ir 10.871 6.277 10.024", "Ir 12.230 7.061 12.238", "Ir 13.589 7.845 14.471", "W 9.512 5.492 14.471"]}}, "guest_on_a_face_r2SCAN": {"face": "upper", "height_over_the_host's_outermost_atom_ang": -0.03, "neighbours_ang": "3 Ir at 2.636, 6 Ir at 2.718", "bader_charge_e": 1.18, "work_function_eV": {"upper_face": 5.45, "lower_face": 5.52}, "starts_on_the_coarser_mesh": [{"start": "one of the search's", "ended": "as the one given"}], "structure": {"cell_ang": [[5.435, 0.0, 0.0], [2.718, 4.707, 0.0], [0.0, 0.0, 25.8]], "atoms_ang": ["Ir 1.360 0.784 6.298", "Ir 2.719 1.568 8.462", "Ir 4.077 2.353 10.680", "Ir 5.436 3.137 12.907", "Ir 6.795 3.922 15.072", "Ir 8.161 4.710 17.379", "Ir 2.719 3.137 6.302", "Ir 4.077 3.921 8.462", "Ir 5.437 4.706 10.674", "Ir 6.795 5.491 12.907", "Ir 8.153 6.276 15.147", "Ir 9.513 7.052 17.379", "Ir 10.890 7.834 19.537", "Ir 4.077 0.784 6.302", "Ir 5.436 1.568 8.462", "Ir 6.795 2.354 10.674", "Ir 8.154 3.137 12.907", "Ir 9.513 3.920 15.147", "Ir 10.865 4.710 17.379", "Ir 12.230 5.512 19.537", "Ir 5.436 3.137 6.302", "Ir 6.795 3.922 8.461", "Ir 8.153 4.706 10.674", "Ir 9.513 5.491 12.907", "Ir 10.873 6.276 15.147", "Ir 12.230 7.060 17.372", "Ir 13.571 7.834 19.537", "W 9.513 5.491 19.503"]}}, "clean_slab_r2SCAN": {"work_function_eV": 5.52, "largest_move_from_the_crystal's_sites_ang": 0.06}, "rigid_opening_with_guests_r2SCAN": {"columns": ["opening_ang", "energy_J_per_m2", "traction_GPa"], "rows": ["0 | 0.0 | 0.62", "0.25 | 0.584 | 38.4", "0.45 | 1.438 | 44.6", "0.65 | 2.307 | 41.3", "0.9 | 3.237 | 32.8", "1.4 | 4.448 | 16.6", "2.2 | 5.201 | 4.59", "apart | 5.494 | –"]}, "rigid_opening_clean_r2SCAN": {"columns": ["opening_ang", "energy_J_per_m2", "traction_GPa"], "rows": ["0 | 0.0 | 0.13", "0.25 | 0.559 | 36.9", "0.45 | 1.374 | 42.5", "0.65 | 2.193 | 38.8", "0.9 | 3.059 | 30.3", "1.4 | 4.162 | 15.0", "2.2 | 4.844 | 4.21", "apart | 5.117 | –"]}, "run_times": ["r²SCAN relaxation of the crystal, in VASP (1 atoms): 229 s on 16 vCPUs (AMD EPYC).", "a search of cuts and their faces on the learned potential PET-MAD (7 atoms): 72 s on 16 vCPUs (Intel Xeon).", "r²SCAN relaxation of a slab, in VASP (7 atoms): 129 s on 16 vCPUs (AMD EPYC).", "r²SCAN trial of moments, in VASP (7 atoms): 237 s on 16 vCPUs (Intel Xeon).", "r²SCAN relaxation of a slab, from a shake, in VASP (7 atoms): 463 s on 16 vCPUs (Intel Xeon).", "a search of faces in a wider cell on the learned potential PET-MAD (28 atoms): 228 s on 16 vCPUs (AMD EPYC).", "r²SCAN relaxation of a slab, in VASP, 2 runs (28 atoms): 318 to 680 s each on 32 vCPUs (AMD EPYC).", "r²SCAN trial of moments, in VASP, 3 runs (28 atoms): 802 to 1,637 s each on 32 vCPUs (AMD EPYC, Intel Xeon).", "r²SCAN relaxation of a slab, from a shake, in VASP (28 atoms): 2,228 s on 32 vCPUs (AMD EPYC).", "a search of a guest's sites on the learned potential PET-MAD (28 atoms): 78 s on 16 vCPUs (Intel Xeon).", "r²SCAN single point of the closed cell, in VASP, 3 runs (28 atoms): 291 to 604 s each on 32 vCPUs (AMD EPYC).", "r²SCAN single point of a slab, in VASP, 4 runs (28 atoms): 867 to 2,289 s each on 32 vCPUs (AMD EPYC, Intel Xeon).", "r²SCAN single point of a partly opened cut, in VASP, 12 runs (28 atoms): 530 to 1,535 s each on 32 vCPUs (AMD EPYC, Intel Xeon).", "PBEsol relaxation of the crystal, in VASP (1 atoms): 30 s on 16 vCPUs (AMD EPYC).", "PBEsol single point of the closed cell, in VASP, 2 runs (28 atoms): 295 to 333 s each on 32 vCPUs (AMD EPYC).", "PBEsol single point of a slab, in VASP, 4 runs (28 atoms): 320 to 1,158 s each on 32 vCPUs (AMD EPYC, Intel Xeon).", "PBEsol single point of a partly opened cut, in VASP, 2 runs (28 atoms): 283 to 420 s each on 32 vCPUs (AMD EPYC, Intel Xeon).", "RPBE relaxation of the crystal, in VASP (1 atoms): 33 s on 16 vCPUs (AMD EPYC).", "RPBE single point of the closed cell, in VASP, 2 runs (28 atoms): 279 to 470 s each on 32 vCPUs (AMD EPYC).", "RPBE single point of a slab, in VASP, 4 runs (28 atoms): 313 to 1,156 s each on 32 vCPUs (AMD EPYC, Intel Xeon).", "RPBE single point of a partly opened cut, in VASP, 2 runs (28 atoms): 412 to 449 s each on 32 vCPUs (AMD EPYC).", "r²SCAN+rVV10 single point of the closed cell, in VASP, 2 runs (28 atoms): 389 to 441 s each on 32 vCPUs (AMD EPYC, Intel Xeon).", "r²SCAN+rVV10 single point of a slab, in VASP, 4 runs (28 atoms): 826 to 1,079 s each on 32 vCPUs (AMD EPYC, Intel Xeon).", "r²SCAN+rVV10 single point of a partly opened cut, in VASP, 2 runs (28 atoms): 801 to 936 s each on 32 vCPUs (Intel Xeon).", "r²SCAN relaxation of the crystal with its guest, in VASP (28 atoms): 801 s on 32 vCPUs (Intel Xeon)."]}